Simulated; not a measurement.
{"property": "nucleation of a metal on a surface: a small cluster, flat against heaped", "metal": "Rh", "atoms": 6, "substrate": "bare cubic TaN(100), distorted", "series": ["Rh clusters on bare cubic TaN(100), distorted, by the number of atoms", "Clusters of 6 atoms on bare cubic TaN(100), distorted, by the metal", "Clusters of 6 Rh atoms, by the substrate"], "slab": "The slab was cut from the bulk crystal, with 3 atomic layers. The lowest is held at the bulk's places. Its cell has 96 atoms. Real cubic TaN has vacancies. This perfect, thin slab distorts, which in r²SCAN+rVV10 lifts one top N in four and lowers the energy by about 0.17 eV for each top Ta. That pattern is this cell's, not a measured one, and another functional or an adsorbate can change it. ", "method": "Plane-wave PAW DFT, with a dipole correction, a 3×3 k-mesh and 0.15 eV of Gaussian smearing, from which the energies are extrapolated to none. PBEsol (cutoff 510 eV) chose the structures. r²SCAN+rVV10 (510 eV) and RPBE (510 eV) relaxed those again wherever they give a value, with no wider search. All are on r²SCAN+rVV10's lattice. In the DFT code each final energy had a search for lower electronic states with collinear spins, which doesn't try every magnetic order. There is no spin–orbit, zero-point or thermal term, and no vibrations were calculated. The free atom is in each method's lowest state, which needn't be the real atom's.", "search": "The learned potentials PET-MAD-S v1.6.0 and PET-OMat-S v1.0.0 (with D3) and a third one relaxed 530 random, grown and altered starts, and any that split or came within 4.3 Å of its periodic image was dropped. PBEsol at 450 eV on a 2×2 k-mesh shifted off Γ began to relax 28 of their low structures, and went on with 9, of which 3 had the full settings. A potential also chose some of the relaxations' steps, but every structure here ends on DFT's own forces (at most 0.06 eV/Å, or 0.08 in the other relaxed methods).", "definitions": "A cluster is heaped if an atom sits on top of others, or stands over 1.2 Å above one and clearly further from the slab, so an upright one counts. Any other is called flat, and can be tilted, puckered or even three-dimensional. Either may be a saddle. One under which a bond of the slab has parted counts apart, as reacted. Reactions, alloying and defects weren't searched for. But for their difference, the energies are of the lower of flat and heaped, and a positive binding is a gain.", "known_errors": "This method missed our own marks against measurements. In r²SCAN+rVV10, dimers' binding on metals had a median error of 47% (0.09 eV; always guessing the measured median gives 34%), too strong in 6 of 14, with the right sign in 10 of 11 changes over 0.1 eV. Lone atoms' binding, nearly all on metals, had a median error of 26% (0.53 eV; always guessing the measured median gives 15%), too strong in 21 of 26, with the right sign in 48 of 62 changes over 0.1 eV. Whether the flat cluster of six is the lower gave the observed wetting in 50 of 59 pairs, and wrongly said 'wets' in 9 and 'does not wet' in 0, while guessing that metals alone are wetted gets 50. No nitride, silica or passivated face was among these. A search of twice the effort from another seed, on 25 random pairs of this sort, ended over 0.1 eV lower for 8 of 129 structures and as much higher for 1 (by at most 1.2 eV, or 11% of that one's binding against free atoms). It found 6 forms that the first hadn't, and missed 3. With a denser mesh (and a metal one layer thicker) or a wider sheet, the binding per atom of 12 clusters of four against free atoms moved by at most 0.09 eV (2%). Heaped less flat moved by at most 0.11 eV (10% of its mean size), but for one case whose new search missed the lowest heap, by 2.0 eV.", "doubts": ["Some of these results are doubtful; see the notes after them."], "energies_eV": {"heaped less flat, for the whole cluster (positive if flat is lower)": {"PBEsol": 0.22}, "binding per atom, against lone adatoms": {"PBEsol": 0.5, "r²SCAN+rVV10": 0.53, "RPBE": 0.6}, "binding of the last atom, against a lone adatom": {"PBEsol": 0.79, "r²SCAN+rVV10": 1.06, "RPBE": 1.14}, "energy per atom over the bulk metal": {"PBEsol": 0.94, "r²SCAN+rVV10": 0.78, "RPBE": 0.54}, "binding per atom, against free atoms": {"PBEsol": 5.74, "r²SCAN+rVV10": 5.01, "RPBE": 4.45}, "binding against two clusters, of 4 and 2 atoms": {"PBEsol": 1.12, "r²SCAN+rVV10": 1.51}, "binding against two clusters, of 3 and 3 atoms": {"PBEsol": 1.2, "r²SCAN+rVV10": 2.1}}, "agreement_on_the_sign": {"binding per atom, against lone adatoms": "all 3 methods agree"}, "changes_of_form": ["In r²SCAN+rVV10 the heaped cluster pulled atoms of this thin slab's middle layer off the held one, so its energy there isn't used.", "In RPBE the heaped cluster pulled atoms of this thin slab's middle layer off the held one, so its energy there isn't used."], "reacted_over_the_lowest_intact_in_PBEsol_eV": -0.51, "structures_in_PBEsol": {"surface_cell_ang": [[12.41, 0.0], [0.0, 12.41]], "flat": {"shape": "planar", "raised_atoms": 0, "distances_between_neighbours_ang": [2.56, 2.59, 2.59, 2.6, 2.68, 2.69, 2.75, 2.87], "each_atom's_nearest_in_the_slab_ang": ["Ta 2.49, Ta 2.68", "Ta 2.45, Ta 2.61, N 2.76", "Ta 2.53, Ta 2.68, N 2.90", "N 2.02", "Ta 2.49, Ta 2.52, N 2.67, N 2.82", "N 2.06"], "heights_over_the_clean_slab's_highest_atom_but_H_ang": [2.15, 2.07, 2.06, 1.59, 1.82, 1.6], "largest_move_of_a_slab_atom_but_H_ang": 0.6, "bader_charge_e": -2.31, "atoms'_Hirshfeld_moments_muB": [0.0, 0.0, 0.0, 0.0, 0.0, 0.0], "moment_of_the_cell_muB": 0.0, "work_function_eV": 4.1, "binding_within_the_cluster_lifted_off_and_frozen_eV": 16.51, "binding_of_that_frozen_cluster_to_the_slab_eV": 17.92, "distance_to_its_periodic_image_ang": 5.3, "atoms_from_its_middle_ang": ["Rh 1.69 1.39 0.27", "Rh 0.44 -0.89 0.19", "Rh -0.90 1.32 0.18", "Rh 0.34 3.65 -0.29", "Rh 0.46 -3.44 -0.06", "Rh -2.02 -2.02 -0.28"], "nearest_slab_atoms_ang": ["N 0.44 4.24 -2.22", "N -2.77 -2.02 -2.20", "Ta 1.92 -0.41 -1.71", "Ta -1.03 -3.58 -2.05", "Ta -1.05 -0.38 -1.89", "Ta 1.98 2.57 -1.90", "Ta 1.92 -3.55 -2.12", "Ta -1.19 2.58 -2.00", "N 0.38 -5.23 -2.04", "N 0.47 -1.87 -2.39", "N 0.48 1.08 -2.36", "N -2.77 1.05 -2.13", "N 3.54 1.07 -2.19", "Ta -1.19 5.65 -2.28", "Ta 1.98 5.81 -2.27"]}, "heaped": {"shape": "three-dimensional", "raised_atoms": 1, "distances_between_neighbours_ang": [2.53, 2.58, 2.59, 2.59, 2.72, 2.74, 2.77, 2.77, 2.77], "each_atom's_nearest_in_the_slab_ang": ["N 1.99", "N 1.99", "N 1.99", "N 1.97", "N 1.99", "Ta 3.48"], "heights_over_the_clean_slab's_highest_atom_but_H_ang": [1.56, 1.52, 1.55, 1.47, 1.54, 3.22], "largest_move_of_a_slab_atom_but_H_ang": 0.42, "bader_charge_e": -1.72, "atoms'_Hirshfeld_moments_muB": [0.0, 0.0, 0.0, 0.0, 0.0, 0.0], "moment_of_the_cell_muB": 0.0, "work_function_eV": 4.06, "binding_within_the_cluster_lifted_off_and_frozen_eV": 17.41, "binding_of_that_frozen_cluster_to_the_slab_eV": 16.8, "distance_to_its_periodic_image_ang": 6.9, "atoms_from_its_middle_ang": ["Rh -0.65 -1.18 -0.25", "Rh 2.01 1.72 -0.29", "Rh -0.73 1.59 -0.26", "Rh -3.42 -1.34 -0.34", "Rh 2.07 -1.05 -0.28", "Rh 0.72 0.26 1.41"], "nearest_slab_atoms_ang": ["N -4.03 -1.28 -2.21", "N -0.85 -1.31 -2.22", "N -0.81 1.87 -2.22", "N 2.38 1.83 -2.24", "N 2.33 -1.37 -2.23", "Ta -2.37 0.35 -1.97", "Ta -2.23 -2.96 -1.96", "Ta 0.73 0.26 -2.07", "Ta 0.71 3.43 -1.88", "Ta 0.71 -2.91 -2.09", "Ta 3.94 0.24 -2.09", "Ta -2.32 3.40 -2.15", "Ta 3.88 3.39 -2.16", "Ta 3.94 -2.83 -2.15", "Ta -5.54 -2.89 -2.20", "Ta -5.57 0.27 -2.19"]}, "reacted": {"shape": "three-dimensional", "distances_between_neighbours_ang": [2.58, 2.59, 2.65, 2.76, 2.76, 2.8, 2.81, 2.83, 2.84, 2.85], "each_atom's_nearest_in_the_slab_ang": ["N 1.97", "N 2.09", "Ta 2.29", "N 2.07", "N 1.98", "Ta 2.51"], "heights_over_the_clean_slab's_highest_atom_but_H_ang": [1.36, 1.55, 2.45, 1.42, 1.38, 2.89], "slab_bonds_parted": {"N–Ta": 3, "Ta–Ta": 1}, "largest_move_of_a_slab_atom_but_H_ang": 1.04, "bader_charge_e": -2.33, "atoms'_Hirshfeld_moments_muB": [0.0, 0.0, 0.0, 0.0, 0.0, 0.0], "moment_of_the_cell_muB": 0.0, "work_function_eV": 4.21, "distance_to_its_periodic_image_ang": 8.1, "atoms_from_its_middle_ang": ["Rh 1.57 -1.77 -0.48", "Rh 2.10 0.98 -0.29", "Rh -0.17 2.27 0.61", "Rh -2.22 0.73 -0.42", "Rh -1.28 -1.94 -0.46", "Rh -0.01 -0.28 1.05"], "nearest_slab_atoms_ang": ["N 1.52 -2.57 -2.28", "N -1.78 -2.37 -2.32", "N -1.45 1.42 -2.22", "N 1.39 1.50 -2.19", "Ta -0.03 2.98 -1.56", "Ta 0.02 0.10 -1.43", "Ta 3.57 -0.61 -1.60", "Ta -3.27 -0.82 -2.12", "Ta 3.12 2.71 -2.18", "Ta -0.12 -3.78 -2.15", "Ta -3.20 2.58 -2.22", "N -4.69 1.01 -2.08", "Ta 3.11 -3.83 -2.23", "N 4.75 1.04 -2.06", "Ta -3.24 -3.83 -2.23"]}}, "lone_adatom": {"binding_against_the_free_atom_eV": {"PBEsol": 5.24, "r²SCAN+rVV10": 4.48, "RPBE": 3.85}, "in_PBEsol": {"each_atom's_nearest_in_the_slab_ang": ["N 1.95"], "heights_over_the_clean_slab's_highest_atom_but_H_ang": [1.4], "largest_move_of_a_slab_atom_but_H_ang": 0.28, "bader_charge_e": -0.43, "atoms'_Hirshfeld_moments_muB": [0.0], "moment_of_the_cell_muB": 0.0, "work_function_eV": 3.46}}, "free_atom's_unpaired_electrons": {"PBEsol": 3.0, "r²SCAN+rVV10": 3.0, "RPBE": 3.0}, "bulk_metal_cohesive_energy_eV": {"PBEsol": 6.67, "r²SCAN+rVV10": 5.79, "RPBE": 4.99}, "clean_slab_in_PBEsol": {"work_function_eV": 3.39}, "other_runs": "Those of the lone adatom, the clean slab and the other references are in this pair's record of two atoms, and each smaller cluster's in its own.", "notes_on_the_results": {"doubts": ["With 5 Rh a learned potential gave a lower structure that came too near its periodic image, such as an endless chain, so a larger cell may hold a lower and longer shape.", "With 5 and 6 Rh a reacted structure lies lower in PBEsol, so the intact ones that the energies use are only metastable.", "The program questioned the state or energy of the flat cluster in r²SCAN+rVV10 (unconfirmed_state).", "The clean slab is magnetic in r²SCAN+rVV10, which may be an artefact, and the energies there include whatever of that magnetism the metal quenches."]}, "run_times": ["relaxations with a learned potential, and not DFT, 5 runs (102 atoms): 1 to 36 s each on one shared H100.", "search for a cluster's structures on the learned potential PET-MAD-S v1.6.0 (102 atoms): 947 s on 8 vCPUs (AMD EPYC).", "search for a cluster's structures on the learned potential PET-OMat-S v1.0.0 (102 atoms): 387 s on 8 vCPUs (Intel Xeon).", "PBEsol points of a first look at a cluster, in the DFT code, 11 runs (102 atoms): 258 to 556 s each on 16 vCPUs (AMD EPYC, Intel Xeon).", "PBEsol points of a first look at a cluster (first steps chosen on PET-OMat-S v1.0.0, corrected to them), in the DFT code, 8 runs (102 atoms): 208 to 366 s each on 16 vCPUs (AMD EPYC, Intel Xeon).", "PBEsol points of a first look at a cluster (first steps chosen on PET-MAD-S v1.6.0, corrected to them), in the DFT code, 9 runs (102 atoms): 215 to 387 s each on 16 vCPUs (AMD EPYC, Intel Xeon).", "PBEsol points that relax a cluster (first steps chosen on PET-MAD-S v1.6.0, corrected to them), in the DFT code, 4 runs (102 atoms): 301 to 684 s each on 8 vCPUs (AMD EPYC).", "PBEsol points that relax a cluster (first steps chosen on PET-OMat-S v1.0.0, corrected to them), in the DFT code, 2 runs (102 atoms): 331 to 979 s each on 8 vCPUs (AMD EPYC, Intel Xeon).", "PBEsol points that relax a cluster, in the DFT code, 3 runs (102 atoms): 255 to 309 s each on 8 vCPUs (AMD EPYC, Intel Xeon).", "PBEsol points that relax a cluster, with the search for lower states (first steps chosen on PET-OMat-S v1.0.0, corrected to them), in the DFT code (102 atoms): 730 s on 32 vCPUs (Intel Xeon).", "PBEsol points that relax a cluster, with the search for lower states, in the DFT code (102 atoms): 914 s on 32 vCPUs (Intel Xeon).", "PBEsol points that relax a cluster, with the search for lower states (first steps chosen on PET-MAD-S v1.6.0, corrected to them), in the DFT code (102 atoms): 682 s on 32 vCPUs (AMD EPYC).", "r²SCAN+rVV10 points that relax a cluster, with the search for lower states (first steps chosen on PET-OMat-S v1.0.0, corrected to them), in the DFT code (102 atoms): 6,642 s on 32 vCPUs (AMD EPYC).", "RPBE points that relax a cluster, with the search for lower states (first steps chosen on PET-OMat-S v1.0.0, corrected to them), in the DFT code (102 atoms): 1,211 s on 32 vCPUs (AMD EPYC).", "PBEsol single points of a cluster lifted off its slab, with the search for lower states, in the DFT code, 2 runs (6 atoms): 149 to 547 s each on 8 vCPUs (AMD EPYC, Intel Xeon).", "r²SCAN+rVV10 points that relax a cluster, with the search for lower states, in the DFT code, 2 runs (102 atoms): 4,645 to 5,763 s each on 32 vCPUs (AMD EPYC).", "RPBE points that relax a cluster, with the search for lower states, in the DFT code, 3 runs (102 atoms): 1,033 to 1,757 s each on 32 vCPUs (AMD EPYC)."]}